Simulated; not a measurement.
{"property": "local vibrational modes of a defect", "host": "monoclinic HfO₂", "formula": "HfO2", "defect": "C on a site of O paired with Lu on a site of Hf", "symbol": "C_O–Lu_Hf", "charge": "0", "space_group_of_the_host": "P2_1/c", "series": ["Local modes of C on a site of O paired with another defect, in monoclinic HfO₂", "Local modes of C_O–Lu_Hf in monoclinic HfO₂, by charge", "Local modes of C_O–Lu_Hf(0) across hosts"], "method": "Every value is calculated by DFT, and not measured, in the plane-wave PAW program VASP 6.6.1, and is in the meta-GGA r²SCAN unless it's under another method's name. The cell has 96 sites, on the lattice of r²SCAN in our DFT code, with one mean-value k-point, a cutoff of 500 eV and the PAW files C_GW_new, Hf_sv_GW, Lu and O_GW_new. Each run began with a rough one in PBEsol. The form and spin that it starts from were the lowest at this charge in HSE06, in a search of many sites, shapes and spins in our DFT code, on an earlier build, in which this charge is stable for some Fermi levels. That leaves out states whose carrier spreads into the host's bands. Such a search misses a lower form in about 4% of cases. r²SCAN relaxed that start, and moved the light atom (C#1) by ±0.02 Å along three axes. The other force constants began as the perfect supercell's in r²SCAN, with guessed springs for new bonds. Those that a local mode needs were then calculated, by further moves along it, until at least 95% of it lay along calculated moves. That analysis is by our own code. To compare methods, the screened hybrid HSE06 and the GGAs PBEsol and RPBE were each set to relax the defect in that cell, and to move it there along the highest of those modes, up to three (only the highest of a degenerate set), allowing for a small change in their shape. All keep that one lattice. Each method's own would change its values. There is no dispersion term, spin–orbit coupling, temperature or zero-point expansion of the lattice.", "lab_check": "For modes of heavier atoms, r²SCAN passed a check against 45 measured lines in semiconductors, with none in an oxide. It found no mode for one. Its harmonic values of the rest were 2.0% off on average and 9% at worst, and its changes between defects in one host were 8% off, with the right sign in 269 of the 270 that were over 3%. HSE06 was about 2% off, and PBEsol and RPBE 3 to 4% too low. Over both H and heavier atoms, 45 isotope shifts were 4.6% off. Most of the measured lines were read in abstracts, reviews and tables, and no mode in a gap of the host's bands was among them.", "known_error": "In 95 defects in oxides, nitrides and other crystals with wide gaps, a cell of about twice this size changed local modes by 0.5% on average and 2.6% at most, but for one that relaxed otherwise. A 2×2×2 k-mesh changed those of about 120 defects by 0.2% on average and 3% at most. Harder PAW files at 950 eV changed 115 defects' modes by 0.5% on average and 7% at most. Moving every atom changed three defects' by at most 0.2%. A mode near a band's edge can count as local in one cell and not in another, and one can be missed if it's weakly localised, above all in a gap, or if it lies mostly on a displaced neighbour. Under 1,000 cm⁻¹ HSE06's values, which come from its forces, are now and then rough. ", "definitions": "A local mode here lies outside the perfect crystal's phonon bands (over 1% above their top, or in a gap and 2.5% clear of them), and has at least 30% of its kinetic energy on the light atoms and their neighbours. The defect's other atoms may have modes of their own, which are given apart, and only where they were calculated and lie over 2% above the bands. The point group is that of the atoms within about 3 Å of the defect, to 0.05 Å. Modes that it makes degenerate are given as one, at their mean, since the cell's shape and its k-points can split them, and can lower the point group too. Wavenumbers are harmonic unless they're called anharmonic, and are for each element's commonest isotope. Whether a mode shows in infrared absorption or Raman scattering isn't calculated. A light atom's force constants and own wavenumbers are with every other atom held, along its three principal axes, and aren't lines of a spectrum. Its quartiles are those of the wavenumbers among which its kinetic energy along that axis is shared once all atoms move. Inside the host's bands these are rough, since they rest mostly on the perfect crystal's force constants, and are no sharp lines. A small v is a vacancy.", "structure_in_r²SCAN": {"shape": "One C lies 0.82 Å from a 3-fold site of O, with 1 O at 1.48 Å and 2 Hf at 2.15 to 2.22 Å. One Lu lies on a 7-fold site of Hf, with 6 O at 2.14 to 2.33 Å. Those two atoms are 2.88 Å apart.", "point_group": "C1", "atoms_Å": {"C#1": "0.000 0.000 0.000", "O#2": "-0.154 -0.544 1.369", "Hf#3": "-1.322 -1.684 -0.152", "Hf#4": "1.864 1.105 -0.464", "Lu#5": "-0.738 0.649 -2.710"}, "largest_force_left_eV/Å": 0.01}, "electrons_in_r²SCAN": {"net_spin_μB": 1, "moments_in_the_atoms'_spheres_μB": {"C#1": 0.42, "O#2": 0.05}, "least_gap_within_one_spin_at_the_k_point_eV": 1.93, "energies_of_other_net_spins_above_it_unrelaxed_eV": {"3 μB": 3.0}}, "top_of_the_host's_phonon_bands_in_r²SCAN": "820 cm⁻¹, from the force constants of a perfect cell of 144 sites. Those lack the long-range field of the longest longitudinal optical waves, which may lie higher, or in a gap. Without that field a gap among the optical bands can also close, and a mode in it then isn't listed.", "local_modes": [{"r²SCAN_wavenumber_cm⁻¹": 875, "degeneracy": 1, "lies": "7% above the host's phonon bands", "shares_of_its_kinetic_energy": {"C#1": 0.73, "O#2": 0.2}, "moves_for_a_longest_of_1": {"C#1": "0.53 0.65 -0.55", "O#2": "0.01 -0.14 0.43"}, "changes_of_bonds_with_those_moves": {"C#1–O#2": 1.25, "C#1–Hf#3": 0.82, "C#1–Hf#4": -0.9}, "isotopes_in_r²SCAN": [{"change": "¹³C in place of ¹²C at C#1", "wavenumber_cm⁻¹": 851, "shift_cm⁻¹": -24.6}, {"change": "¹⁸O in place of ¹⁶O at O#2", "wavenumber_cm⁻¹": 866, "shift_cm⁻¹": -9.0}], "by_method_cm⁻¹": {"r²SCAN": 875, "HSE06": 913, "PBEsol": 897, "RPBE": 872}, "methods'_range_as_%_of_their_mean": 4.6}], "light_atoms_in_r²SCAN": [{"atom": "C#1", "neighbours_Å": {"O#2": 1.481, "Hf#3": 2.146, "Hf#4": 2.216}, "principal_axes": [{"axis": "-0.63 -0.69 0.37", "force_constant_eV/Å²": 28.2, "own_wavenumber_cm⁻¹": 799, "quartiles_cm⁻¹": [700, 880, 880]}, {"axis": "0.51 0.00 0.86", "force_constant_eV/Å²": 13.6, "own_wavenumber_cm⁻¹": 555, "quartiles_cm⁻¹": [260, 630, 690]}, {"axis": "-0.59 0.73 0.34", "force_constant_eV/Å²": 6.06, "own_wavenumber_cm⁻¹": 371, "quartiles_cm⁻¹": [290, 360, 420]}]}], "bonds_by_method_Å": {"C#1–O#2": {"r²SCAN": 1.481, "HSE06": 1.463, "PBEsol": 1.457, "RPBE": 1.479}}, "host_crystal": {"primitive_cell_Å": ["5.1136 0.0000 -0.0068", "0.0000 5.1816 0.0000", "-0.8647 0.0000 5.2237"], "supercell_matrices": {"96 sites": [[0, 0, -2], [2, 0, 1], [-1, -2, 0]]}}, "run_times": ["r²SCAN relaxation, force constants and local modes, in VASP, in the small cell (96 atoms): 2,146 s on 32 vCPUs (Intel Xeon).", "HSE06 relaxation and displacements, in VASP, in the small cell (96 atoms): 7,685 s on 32 vCPUs (AMD EPYC).", "PBEsol relaxation and displacements, in VASP, in the small cell (96 atoms): 1,239 s on 32 vCPUs (AMD EPYC).", "RPBE relaxation and displacements, in VASP, in the small cell (96 atoms): 1,073 s on 32 vCPUs (AMD EPYC).", "r²SCAN single point at another spin, in VASP, in the small cell (96 atoms): 148 s on 32 vCPUs (Intel Xeon)."]}